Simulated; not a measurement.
{"material": "F-43m GaP(110) on Fm-3m MgS(100)", "family": "junctions of semiconductors and insulators", "design": {"substrate": "MgS", "film": "GaP", "fit": 1}, "method": "One abrupt interface between two stoichiometric slabs in vacuum, at 0 K, with the film strained to the substrate. Indices are on the axes of each space group's standard setting. Each crystal was relaxed beforehand in r²SCAN+rVV10 in VASP. The learned potential PET-MAD ranked its faces and endings, and with D3 chose the arrangement, and but for magnetic metals and some other magnets set the film's thinning and inner displacements and each slab's far face, which DFT holds as they are. r²SCAN+rVV10 in our DFT code (PAW, 480 eV, dipole correction) relaxed up to 6 Å on each side of the interface, and the same atoms of each slab alone, for up to three pairs of endings. The values are those of the pair with the highest work of separation less the cost of its two cuts, which is the potential's less what the bare slabs gain in DFT. Band edges are those of the unstrained bulk crystals in HSE06, plus any spin–orbit shift from r²SCAN in VASP, lined up by the atoms' potentials in each slab's middle, and followed to the interface along any field there.", "check_against_measurements": {"summary": "The valence offsets were compared with published measurements on 103 pairs, whatever face was measured, and the conduction offsets on 40, many of them derived from measured gaps. They were 0.91 and 0.93 eV off (root mean square). Half of the valence offsets were within 0.38 eV, but 19 missed by over 1 eV, and the worst by 3.9 eV. Sorted afterwards, those with a face that is said to be made neutral by a partly filled plane, or with a warning of a field, did no better than predicting no change, and those with a gap of over 6 eV were about 1.2 eV off. The work and the dipole are unchecked. About a fifth of the library was added after this comparison: most of its magnets, ordered alloys and semimetals, every crystal of over 24 atoms, and those with Pr, Nd or a noble gas.", "properties": {"valence offset": {"bar": "missed, with a mean error in a change of 0.92 eV, against a bar of 0.35 and 1.76 for predicting no change", "least_change_taken_as_resolved": "0.95 eV"}, "conduction offset": {"bar": "missed, with a mean error in a change of 0.70 eV, against a bar of 0.35 and 1.42 for predicting no change", "least_change_taken_as_resolved": "0.95 eV"}}}, "known_limit": "Our DFT code often warns that a k-mesh, which is shifted off Γ, lacks the crystal's symmetry. For 107 bulk crystals with that warning, the HSE06 gaps were within 0.1 eV of VASP's. Its effect on the slabs is untested.", "warnings": ["Nothing tests how far the two crystals would react in time, or whether this interface could be grown. Other faces, endings or oxygen contents can give very different values."], "substrate": {"formula": "MgS", "space_group": "Fm-3m", "lattice_lengths_A": [5.18, 5.18, 5.18], "face": "(100)", "cells_in_the_ending": 1, "outer_planes_before_relaxing": "MgS, MgS at 2.6 Å", "on_the_relaxed_bare_face": "each element's outermost atom lies at a depth of 0.0 Å for S and 0.2 Å for Mg", "hse06_gap_eV": 3.83, "r2scan_rvv10_gap_without_spin_orbit_coupling_eV": 3.46, "spin_orbit_coupling_included": false, "bare_ionisation_energy_eV": 6.0, "bare_electron_affinity_eV": 2.16}, "film": {"formula": "GaP", "space_group": "F-43m", "lattice_lengths_A": [5.434, 5.434, 5.434], "face": "(110)", "cells_in_the_ending": 1, "outer_planes_before_relaxing": "GaP, GaP at 1.9 Å", "on_the_relaxed_bare_face": "each element's outermost atom lies at a depth of 0.0 Å for P and 0.6 Å for Ga", "note": "The lattice lengths are the unstrained crystal's, and the bare levels the strained film's.", "hse06_gap_eV": 2.21, "r2scan_rvv10_gap_without_spin_orbit_coupling_eV": 1.79, "spin_orbit_coupling_included": true, "bare_ionisation_energy_eV": 5.68, "bare_electron_affinity_eV": 3.47}, "fit": "2 cells of GaP(110) on 3 of MgS(100), with [1-10] along [011], in 40.3 Å² and 82 atoms; the film is strained by +1.1% and −4.7% in the plane and +0.5% along its normal", "values": {"valence_offset_eV": 1.54, "conduction_offset_eV": -0.09, "work_of_separation_J_per_m2": 0.58, "shortest_distance_across_A": 2.58, "interface_dipole_eV": 1.22, "alignment": "between types I and II, as the two conduction edges are nearly level"}, "standard_errors": {}, "definitions": {"valence_offset_eV": "The film's valence edge less the substrate's.", "conduction_offset_eV": "The film's conduction edge less the substrate's.", "work_of_separation_J_per_m2": "The energy to part the interface into two relaxed slabs, with the film still strained.", "shortest_distance_across_A": "The shortest distance between an atom of the substrate and one of the film.", "interface_dipole_eV": "How far joining raises the film's levels against the substrate's, from where a common vacuum level puts them."}, "search": ["the learned potential PET-MAD, with D3's dispersion, relaxed 32 placings, and has a work of separation of 0.59 J/m² for this one", "MgS ends, before relaxing and in one cell of its face, in MgS, MgS at 2.6 Å", "GaP ends, before relaxing and in one cell of its face, in GaP, GaP at 1.9 Å"], "other_endings": [], "bonding": "shortest distance across 2.58 Å (Ga–S, the film's atom first); contacts within 1.17 times their covalent radii and 0.7 Å of both atoms' shortest: Ga–S 2.5 per nm² at 2.58 Å, P–Mg 5.0 per nm² at 2.59–2.60 Å", "structure": {"cell_A": [[3.663, 0.0, 0.0], [0.0, 10.989, 0.0], [0.0, 0.0, 50.4]], "symbols": "Mg S Mg S Mg S Mg S Mg S Mg S Mg S Mg S Mg S Mg S Mg S Mg S Mg S Mg S Mg S Mg S Mg S Mg S Mg S Mg S Mg S Ga P Ga P Ga P Ga P Ga P Ga P Ga P Ga P Ga P Ga P Ga P Ga P Ga P Ga P Ga P Ga P Ga P Ga P Ga P Ga P", "substrate_atoms": 42, "positions_from_the_learned_potential_A": [[3.66, 3.66, 7.49], [1.83, 1.83, 7.3], [1.83, 1.83, 9.92], [3.66, 3.66, 10.0], [0.0, 0.0, 12.56], [1.83, 1.83, 12.56], [1.83, 1.83, 15.15], [3.66, 0.0, 15.15], [0.0, 0.0, 17.74], [1.83, 1.83, 17.74], [1.83, 1.83, 20.28], [0.0, 10.92, 20.36], [0.0, 0.16, 22.94], [1.83, 1.89, 22.73], [3.66, 7.32, 7.49], [1.83, 5.49, 7.3], [1.83, 5.49, 9.92], [3.66, 7.32, 10.0], [0.0, 3.66, 12.56], [1.83, 5.49, 12.56], [1.83, 5.49, 15.15], [3.66, 3.66, 15.15], [0.0, 3.66, 17.74], [1.83, 5.49, 17.74], [1.83, 5.5, 20.34], [0.0, 3.71, 20.23], [0.0, 3.57, 22.69], [1.83, 5.29, 23.07], [3.66, 10.99, 7.49], [1.83, 9.15, 7.3], [1.83, 9.16, 9.92], [3.66, 10.99, 10.0], [0.0, 7.33, 12.56], [1.83, 9.16, 12.56], [1.83, 9.16, 15.15], [3.66, 7.33, 15.15], [0.0, 7.33, 17.74], [1.83, 9.16, 17.74], [1.83, 9.16, 20.32], [0.0, 7.35, 20.54], [3.66, 7.39, 23.17], [1.83, 9.23, 23.38], [3.66, 2.51, 42.46], [1.83, 3.7, 43.1], [1.83, 4.87, 41.03], [0.0, 0.79, 40.93], [3.66, 2.14, 38.99], [1.83, 3.56, 39.04], [1.83, 4.87, 37.09], [3.66, 0.79, 37.09], [3.66, 2.12, 35.16], [1.83, 3.53, 35.16], [1.83, 4.87, 33.23], [3.66, 0.79, 33.23], [3.66, 2.12, 31.3], [1.83, 3.53, 31.3], [1.83, 4.8, 29.31], [3.66, 0.86, 29.34], [0.0, 2.1, 27.3], [1.83, 3.54, 27.28], [1.83, 5.26, 25.63], [0.0, 0.66, 25.47], [3.66, 8.01, 42.46], [1.83, 9.19, 43.1], [1.83, 10.36, 41.03], [0.0, 6.28, 40.93], [3.66, 7.63, 38.99], [1.83, 9.05, 39.04], [1.83, 10.36, 37.09], [3.66, 6.28, 37.09], [3.66, 7.61, 35.16], [1.83, 9.03, 35.16], [1.83, 10.36, 33.23], [3.66, 6.28, 33.23], [3.66, 7.61, 31.3], [1.83, 9.03, 31.3], [1.83, 10.44, 29.41], [3.66, 6.2, 29.43], [0.0, 7.64, 27.63], [1.83, 9.0, 27.59], [1.84, 10.31, 25.69], [0.0, 6.58, 25.61]], "relaxed_positions_A": [[3.66, 3.66, 7.49], [1.83, 1.83, 7.3], [1.83, 1.83, 9.92], [3.66, 3.66, 10.0], [0.0, 0.0, 12.56], [1.83, 1.83, 12.56], [1.83, 1.83, 15.15], [3.66, 0.0, 15.15], [0.0, 0.0, 17.74], [1.83, 1.83, 17.74], [1.83, 1.84, 20.31], [0.0, 10.94, 20.36], [0.0, 0.16, 22.97], [1.83, 1.91, 22.77], [3.66, 7.32, 7.49], [1.83, 5.49, 7.3], [1.83, 5.49, 9.92], [3.66, 7.32, 10.0], [0.0, 3.66, 12.56], [1.83, 5.49, 12.56], [1.83, 5.49, 15.15], [3.66, 3.66, 15.15], [0.0, 3.66, 17.74], [1.83, 5.49, 17.74], [1.83, 5.5, 20.37], [0.0, 3.7, 20.22], [0.0, 3.61, 22.7], [1.83, 5.35, 22.99], [3.66, 10.99, 7.49], [1.83, 9.15, 7.3], [1.83, 9.16, 9.92], [3.66, 10.99, 10.0], [0.0, 7.33, 12.56], [1.83, 9.16, 12.56], [1.83, 9.16, 15.15], [3.66, 7.33, 15.15], [0.0, 7.33, 17.74], [1.83, 9.16, 17.74], [1.83, 9.17, 20.38], [0.0, 7.36, 20.5], [3.66, 7.34, 23.17], [1.83, 9.21, 23.37], [3.67, 2.42, 42.55], [1.84, 3.61, 43.18], [1.84, 4.78, 41.11], [0.01, 0.7, 41.01], [3.67, 2.05, 39.08], [1.83, 3.47, 39.12], [1.83, 4.78, 37.18], [3.66, 0.7, 37.18], [3.66, 2.03, 35.24], [1.83, 3.45, 35.24], [1.83, 4.78, 33.31], [3.66, 0.7, 33.31], [3.66, 2.03, 31.38], [1.83, 3.45, 31.38], [1.83, 4.72, 29.41], [3.66, 0.76, 29.42], [0.0, 2.0, 27.39], [1.83, 3.44, 27.38], [1.83, 5.17, 25.78], [0.0, 0.6, 25.52], [3.67, 7.92, 42.55], [1.84, 9.11, 43.18], [1.84, 10.27, 41.11], [0.01, 6.2, 41.01], [3.67, 7.55, 39.08], [1.83, 8.97, 39.12], [1.83, 10.27, 37.18], [3.66, 6.19, 37.18], [3.66, 7.53, 35.24], [1.83, 8.94, 35.24], [1.83, 10.27, 33.31], [3.66, 6.19, 33.31], [3.66, 7.53, 31.38], [1.83, 8.94, 31.38], [1.83, 10.33, 29.47], [3.66, 6.13, 29.5], [0.0, 7.54, 27.68], [1.83, 8.91, 27.63], [1.83, 10.25, 25.73], [0.0, 6.49, 25.62]], "largest_force_eV_per_A": 0.06}, "run_times": ["structure search with the learned potential PET-MAD and D3 (82 atoms): 117 s on 16 vCPUs (Intel Xeon).", "r²SCAN+rVV10 potentials and edges of a bulk crystal in our DFT code, 2 runs (2 atoms): 3 s each on 16 vCPUs (AMD EPYC).", "HSE06 band edges of a bulk crystal in our DFT code, 2 runs (2 atoms): 4 to 8 s each on 16 vCPUs (AMD EPYC, Intel Xeon).", "r²SCAN+rVV10 relaxation of a slab in our DFT code, 3 runs (40 to 82 atoms): 27 to 242 s each on 16 vCPUs (AMD EPYC, Intel Xeon).", "r²SCAN+rVV10 single point of a slab in our DFT code, 3 runs (40 to 82 atoms): 12 to 78 s each on 16 vCPUs (AMD EPYC, Intel Xeon)."]}